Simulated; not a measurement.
{"solid": "TiH", "about": "A crystal that was tested as a rival to conductors in their atomic layer deposition. It may be unstable, or no solid at these temperatures. It was relaxed from a database's structure, with no shaking. No other forms were searched, so this needn't be the lowest or the usual one.", "method": "Plane-wave PAW DFT, with no Hubbard U or spin–orbit coupling. rev-vdW-DF2 made the structures, and the other functionals are single points on those. Each energy had a search for lower electronic states, and is extrapolated to no smearing. optB88-vdW is close kin to rev-vdW-DF2, so their agreement shows little, and RPBE has no dispersion, which leaves layered and molecular crystals strained or unbound. Every functional's thermal terms come from rev-vdW-DF2's harmonic phonons (by phonopy), at a fixed volume, with no electronic, magnetic or configurational entropy. Melting, sublimation and other changes of phase are ignored.", "lab_check": "This sort of solid hasn't been checked against measurements here.", "formation_in_eV_an_atom": {"from": "solid Ti and H₂ as an ideal gas at 1 bar", "static_energy": {"rev-vdW-DF2": -0.388, "r²SCAN+rVV10": -0.447, "optB88-vdW": -0.39, "RPBE": -0.305}, "agreement_on_that": "The methods agree on the sign, and range over 0.14 eV an atom, or 37% of their mean.", "enthalpy_at_298_K": {"rev-vdW-DF2": -0.352, "r²SCAN+rVV10": -0.411, "optB88-vdW": -0.354, "RPBE": -0.27}, "free_energy_at_200_°C": {"rev-vdW-DF2": -0.189, "r²SCAN+rVV10": -0.248, "optB88-vdW": -0.191, "RPBE": -0.107}, "free_energy_at_300_°C": {"rev-vdW-DF2": -0.152, "r²SCAN+rVV10": -0.211, "optB88-vdW": -0.155, "RPBE": -0.07}, "free_energy_at_400_°C": {"rev-vdW-DF2": -0.115, "r²SCAN+rVV10": -0.174, "optB88-vdW": -0.118, "RPBE": -0.033}}, "in_rev-vdW-DF2": {"space_group": "P4_2/mmc (131)", "volume_in_Å³_an_atom": 9.86, "shortest_distances_in_Å": {"H–H": 2.289, "H–Ti": 1.861, "Ti–Ti": 2.935}, "structure": {"cell": {"a_Å": 2.935, "b_Å": 2.935, "c_Å": 4.578, "alpha": 90.0, "beta": 90.0, "gamma": 90.0}, "fractional_positions": "Ti 0.5000 0.0000 0.5000; Ti 0.0000 0.5000 0.0000; H 0.0000 0.0000 0.2500; H 0.0000 0.0000 0.7500"}, "phonons": {"atoms_in_the_supercell": 40, "highest_in_cm⁻¹_with_no_LO–TO_splitting": 1451, "zero_point_energy_in_eV_an_atom": 0.142, "entropy_at_298_K_in_J/K_a_mole_of_formula_units": 30.3}}, "run_times": ["rev-vdW-DF2 relaxation of a crystal (4 atoms): 7 s on 16 vCPUs (AMD EPYC).", "rev-vdW-DF2 single point, with a search for lower electronic states (4 atoms): 6 s on 16 vCPUs (AMD EPYC).", "r²SCAN+rVV10 single point, with a search for lower electronic states (4 atoms): 13 s on 16 vCPUs (AMD EPYC).", "optB88-vdW single point, with a search for lower electronic states (4 atoms): 7 s on 16 vCPUs (AMD EPYC).", "RPBE single point, with a search for lower electronic states (4 atoms): 7 s on 16 vCPUs (AMD EPYC).", "rev-vdW-DF2 forces for phonopy's finite displacements, in the DFT code (40 atoms): 57 s on 16 vCPUs (AMD EPYC)."]}